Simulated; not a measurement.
{"material": "Fm-3m PbSe(110) on Fm-3m Rb₂S(110)", "family": "junctions of semiconductors and insulators", "design": {"substrate": "Rb2S", "film": "PbSe", "fit": 1}, "method": "One abrupt interface between two stoichiometric slabs in vacuum, at 0 K, with the film strained to the substrate. Indices are on the axes of each space group's standard setting. Each crystal was relaxed beforehand in r²SCAN+rVV10 in VASP. The learned potential PET-MAD ranked its faces and endings, and with D3 chose the arrangement, and but for magnetic metals and some other magnets set the film's thinning and inner displacements and each slab's far face, which DFT holds as they are. r²SCAN+rVV10 in our DFT code (PAW, 480 eV, dipole correction) relaxed up to 6 Å on each side of the interface, and the same atoms of each slab alone, for up to three pairs of endings. The values are those of the pair with the highest work of separation less the cost of its two cuts, which is the potential's less what the bare slabs gain in DFT. Band edges are those of the unstrained bulk crystals in HSE06, plus any spin–orbit shift, lined up by the atoms' potentials in each slab's middle, and followed to the interface along any field there. The spin–orbit shifts of PbSe are HSE06's own, on that build. They're how far the whole zone's edges move, against the mean potential, when the coupling is turned on. The spin–orbit shifts of Rb₂S are from r²SCAN in VASP.", "check_against_measurements": {"summary": "The valence offsets were compared with published measurements on 103 pairs, whatever face was measured, and the conduction offsets on 40, many of them derived from measured gaps. They were 0.91 and 0.93 eV off (root mean square). Half of the valence offsets were within 0.38 eV, but 19 missed by over 1 eV, and the worst by 3.9 eV. Sorted afterwards, those with a face that is said to be made neutral by a partly filled plane, or with a warning of a field, did no better than predicting no change, and those with a gap of over 6 eV were about 1.2 eV off. The work and the dipole are unchecked. About a fifth of the library was added after this comparison: most of its magnets, ordered alloys and semimetals, every crystal of over 24 atoms, and those with Pr, Nd or a noble gas.", "properties": {"valence offset": {"bar": "missed, with a mean error in a change of 0.92 eV, against a bar of 0.35 and 1.76 for predicting no change", "least_change_taken_as_resolved": "0.95 eV"}, "conduction offset": {"bar": "missed, with a mean error in a change of 0.70 eV, against a bar of 0.35 and 1.42 for predicting no change", "least_change_taken_as_resolved": "0.95 eV"}}}, "known_limit": "Our DFT code often warns that a k-mesh, which is shifted off Γ, lacks the crystal's symmetry. For 107 bulk crystals with that warning, the HSE06 gaps were within 0.1 eV of VASP's. Its effect on the slabs is untested.", "warnings": ["Nothing tests how far the two crystals would react in time, or whether this interface could be grown. Other faces, endings or oxygen contents can give very different values."], "caution": "Some of these results are doubtful; see the notes after them.", "substrate": {"formula": "Rb2S", "space_group": "Fm-3m", "lattice_lengths_A": [7.717, 7.717, 7.717], "face": "(110)", "cells_in_the_ending": 1, "outer_planes_before_relaxing": "Rb₂S, Rb₂S at 2.7 Å", "on_the_relaxed_bare_face": "each element's outermost atom lies at a depth of 0.0 Å for Rb and 0.2 Å for S", "hse06_gap_eV": 2.96, "r2scan_rvv10_gap_without_spin_orbit_coupling_eV": 2.27, "spin_orbit_coupling_included": true, "bare_ionisation_energy_eV": 4.09, "bare_electron_affinity_eV": 1.13}, "film": {"formula": "PbSe", "space_group": "Fm-3m", "lattice_lengths_A": [6.145, 6.145, 6.145], "face": "(110)", "cells_in_the_ending": 1, "outer_planes_before_relaxing": "PbSe, PbSe at 2.2 Å", "on_the_relaxed_bare_face": "each element's outermost atom lies at a depth of 0.0 Å for Se and 0.0 Å for Pb", "note": "The lattice lengths are the unstrained crystal's, and the bare levels the strained film's.", "hse06_gap_eV": 0.15, "r2scan_rvv10_gap_without_spin_orbit_coupling_eV": 0.57, "spin_orbit_coupling_included": true, "bare_ionisation_energy_eV": 4.68, "bare_electron_affinity_eV": 4.53}, "fit": "3 cells of PbSe(110) on 2 of Rb₂S(110), with [1-1-2] along [001], in 84.2 Å² and 108 atoms; the film is strained by +2.5% and +2.5% in the plane and −2.1% along its normal", "values": {"valence_offset_eV": 1.34, "conduction_offset_eV": -1.46, "work_of_separation_J_per_m2": 0.54, "shortest_distance_across_A": 2.8, "interface_dipole_eV": 1.94, "alignment": "straddling (type I), with the lower conduction edge in PbSe and the higher valence edge in PbSe"}, "standard_errors": {}, "definitions": {"valence_offset_eV": "The film's valence edge less the substrate's.", "conduction_offset_eV": "The film's conduction edge less the substrate's.", "work_of_separation_J_per_m2": "The energy to part the interface into two relaxed slabs, with the film still strained.", "shortest_distance_across_A": "The shortest distance between an atom of the substrate and one of the film.", "interface_dipole_eV": "How far joining raises the film's levels against the substrate's, from where a common vacuum level puts them."}, "search": ["the learned potential PET-MAD, with D3's dispersion, relaxed 32 placings, and has a work of separation of 0.57 J/m² for this one", "Rb₂S ends, before relaxing and in one cell of its face, in Rb₂S, Rb₂S at 2.7 Å", "PbSe ends, before relaxing and in one cell of its face, in PbSe, PbSe at 2.2 Å"], "other_endings": [], "bonding": "shortest distance across 2.80 Å (Pb–S, the film's atom first); contacts within 1.17 times their covalent radii and 0.7 Å of both atoms' shortest: Pb–S 2.4 per nm² at 2.80–2.81 Å, Se–Rb 7.1 per nm² at 3.28–3.55 Å, Pb–Rb 3.6 per nm² at 3.49–3.92 Å", "structure": {"cell_A": [[0.0, 7.717, 0.0], [-10.913, 0.0, 0.0], [0.0, 0.0, 53.76]], "symbols": "Rb Rb S Rb Rb S Rb Rb S Rb Rb S Rb Rb S Rb Rb S Rb Rb S Rb Rb S Rb Rb S Rb Rb S Rb Rb S Rb Rb S Rb Rb S Rb Rb S Pb Se Pb Se Pb Se Pb Se Pb Se Pb Se Pb Se Pb Se Pb Se Pb Se Pb Se Pb Se Pb Se Pb Se Pb Se Pb Se Pb Se Pb Se Pb Se Pb Se Pb Se Pb Se Pb Se Pb Se Pb Se Pb Se Pb Se Pb Se Pb Se Pb Se Pb Se Pb Se Pb Se", "substrate_atoms": 42, "positions_from_the_learned_potential_A": [[-2.73, 1.82, 6.73], [-2.73, 5.89, 6.73], [-5.47, 7.71, 6.96], [-5.46, 5.76, 9.56], [-5.46, 1.95, 9.55], [-2.74, 3.86, 9.41], [-2.73, 1.93, 12.24], [-2.73, 5.79, 12.24], [-5.46, 0.0, 12.24], [-5.46, 5.79, 14.97], [-5.46, 1.93, 14.97], [-2.73, 3.86, 14.97], [-2.73, 1.93, 17.7], [-2.73, 5.79, 17.7], [-5.46, 0.0, 17.7], [-5.45, 5.86, 20.45], [-5.46, 2.05, 20.36], [-2.73, 3.84, 20.38], [-2.41, 1.84, 22.99], [-3.0, 5.41, 23.29], [-5.39, 0.42, 23.14], [-8.19, 1.82, 6.73], [-8.19, 5.89, 6.73], [-0.01, 7.71, 6.96], [-0.0, 5.76, 9.56], [-0.0, 1.95, 9.55], [-8.19, 3.86, 9.41], [-8.18, 1.93, 12.24], [-8.18, 5.79, 12.24], [0.0, 0.0, 12.24], [0.0, 5.79, 14.97], [0.0, 1.93, 14.97], [-8.18, 3.86, 14.97], [-8.18, 1.93, 17.7], [-8.18, 5.79, 17.7], [0.0, 0.0, 17.7], [-10.91, 5.66, 20.4], [-0.02, 1.88, 20.33], [-8.18, 3.87, 20.49], [-8.54, 1.76, 23.01], [-7.79, 5.91, 23.61], [-0.23, 7.18, 23.19], [-10.55, 5.87, 47.0], [-8.95, 0.42, 47.03], [-10.68, 1.83, 45.14], [-1.61, 6.94, 45.13], [-10.74, 5.61, 42.77], [-8.76, 0.69, 42.77], [-10.65, 1.87, 40.73], [-1.56, 7.01, 40.73], [-10.65, 5.73, 38.6], [-8.83, 0.58, 38.6], [-10.65, 1.87, 36.47], [-1.56, 7.01, 36.47], [-10.65, 5.73, 34.35], [-8.83, 0.58, 34.35], [-10.65, 1.87, 32.22], [-1.56, 7.01, 32.22], [-10.81, 5.72, 30.05], [-8.82, 0.67, 30.15], [-10.84, 1.98, 27.75], [-1.64, 7.05, 27.82], [-10.83, 6.07, 25.69], [-8.75, 0.6, 26.09], [-3.28, 0.73, 47.0], [-1.68, 2.99, 47.03], [-3.41, 4.41, 45.14], [-5.25, 1.8, 45.13], [-3.46, 0.46, 42.77], [-1.49, 3.26, 42.77], [-3.38, 4.44, 40.73], [-5.2, 1.87, 40.73], [-3.38, 0.58, 38.6], [-1.56, 3.16, 38.6], [-3.38, 4.44, 36.47], [-5.2, 1.87, 36.47], [-3.38, 0.58, 34.35], [-1.56, 3.16, 34.35], [-3.38, 4.44, 32.22], [-5.2, 1.87, 32.22], [-3.43, 0.47, 30.15], [-1.49, 3.25, 30.14], [-3.29, 4.45, 27.79], [-5.3, 1.83, 27.81], [-4.13, 0.32, 25.58], [-1.48, 3.45, 25.72], [-6.91, 3.3, 47.0], [-5.32, 5.56, 47.03], [-7.05, 6.98, 45.14], [-8.88, 4.37, 45.13], [-7.1, 3.04, 42.77], [-5.12, 5.83, 42.77], [-7.01, 7.01, 40.73], [-8.83, 4.44, 40.73], [-7.01, 3.16, 38.6], [-5.2, 5.73, 38.6], [-7.01, 7.01, 36.47], [-8.83, 4.44, 36.47], [-7.01, 3.16, 34.35], [-5.2, 5.73, 34.35], [-7.01, 7.01, 32.22], [-8.83, 4.44, 32.22], [-7.17, 3.09, 30.18], [-5.09, 5.81, 30.18], [-7.11, 6.94, 28.06], [-8.81, 4.36, 27.94], [-7.17, 2.99, 26.13], [-5.29, 5.57, 25.95]], "relaxed_positions_A": [[-2.73, 1.82, 6.73], [-2.73, 5.89, 6.73], [-5.47, 7.71, 6.96], [-5.46, 5.76, 9.56], [-5.46, 1.95, 9.55], [-2.74, 3.86, 9.41], [-2.73, 1.93, 12.24], [-2.73, 5.79, 12.24], [-5.46, 0.0, 12.24], [-5.46, 5.79, 14.97], [-5.46, 1.93, 14.97], [-2.73, 3.86, 14.97], [-2.73, 1.93, 17.7], [-2.73, 5.79, 17.7], [-5.46, 0.0, 17.7], [-5.45, 5.88, 20.48], [-5.46, 2.06, 20.37], [-2.73, 3.84, 20.35], [-2.42, 1.83, 22.99], [-2.99, 5.43, 23.31], [-5.39, 0.41, 23.11], [-8.19, 1.82, 6.73], [-8.19, 5.89, 6.73], [-0.01, 7.71, 6.96], [-0.0, 5.76, 9.56], [-0.0, 1.95, 9.55], [-8.19, 3.86, 9.41], [-8.18, 1.93, 12.24], [-8.18, 5.79, 12.24], [0.0, 0.0, 12.24], [0.0, 5.79, 14.97], [0.0, 1.93, 14.97], [-8.18, 3.86, 14.97], [-8.18, 1.93, 17.7], [-8.18, 5.79, 17.7], [0.0, 0.0, 17.7], [-10.91, 5.65, 20.41], [-0.02, 1.87, 20.35], [-8.18, 3.86, 20.46], [-8.53, 1.76, 23.03], [-7.79, 5.92, 23.65], [-0.2, 7.2, 23.16], [-10.55, 5.89, 46.98], [-8.95, 0.44, 47.01], [-10.68, 1.85, 45.12], [-1.61, 6.96, 45.11], [-10.74, 5.62, 42.75], [-8.76, 0.7, 42.75], [-10.65, 1.89, 40.71], [-1.56, 7.03, 40.71], [-10.65, 5.74, 38.58], [-8.83, 0.6, 38.58], [-10.65, 1.89, 36.46], [-1.56, 7.03, 36.46], [-10.65, 5.74, 34.33], [-8.83, 0.6, 34.33], [-10.65, 1.89, 32.2], [-1.56, 7.03, 32.2], [-10.8, 5.73, 30.05], [-8.84, 0.65, 30.13], [-10.85, 1.97, 27.76], [-1.64, 7.08, 27.8], [-10.83, 6.06, 25.71], [-8.75, 0.59, 26.09], [-3.27, 0.74, 46.98], [-1.68, 3.01, 47.01], [-3.41, 4.42, 45.12], [-5.24, 1.81, 45.11], [-3.46, 0.48, 42.75], [-1.48, 3.28, 42.75], [-3.37, 4.46, 40.71], [-5.19, 1.89, 40.71], [-3.37, 0.6, 38.58], [-1.56, 3.17, 38.58], [-3.37, 4.46, 36.46], [-5.19, 1.89, 36.46], [-3.37, 0.6, 34.33], [-1.56, 3.17, 34.33], [-3.37, 4.46, 32.2], [-5.19, 1.89, 32.2], [-3.44, 0.49, 30.15], [-1.5, 3.23, 30.12], [-3.29, 4.44, 27.8], [-5.26, 1.84, 27.85], [-4.14, 0.32, 25.62], [-1.46, 3.47, 25.7], [-6.91, 3.32, 46.98], [-5.31, 5.58, 47.01], [-7.05, 6.99, 45.12], [-8.88, 4.39, 45.11], [-7.1, 3.05, 42.75], [-5.12, 5.85, 42.75], [-7.01, 7.03, 40.71], [-8.83, 4.46, 40.71], [-7.01, 3.17, 38.58], [-5.19, 5.74, 38.58], [-7.01, 7.03, 36.46], [-8.83, 4.46, 36.46], [-7.01, 3.17, 34.33], [-5.19, 5.74, 34.33], [-7.01, 7.03, 32.2], [-8.83, 4.46, 32.2], [-7.16, 3.09, 30.17], [-5.1, 5.8, 30.15], [-7.12, 6.91, 28.05], [-8.81, 4.38, 27.94], [-7.15, 2.98, 26.16], [-5.3, 5.56, 25.95]], "largest_force_eV_per_A": 0.075}, "notes_on_the_results": {"warnings": ["Spin–orbit coupling may close or invert PbSe's gap, so its edges may be out by a few tenths of an eV.", "The comparison with measurements had no search of the whole zone, and took every spin–orbit shift from r²SCAN, so it doesn't test how the edges of PbSe are found here."]}, "run_times": ["structure search with the learned potential PET-MAD and D3 (108 atoms): 164 s on 16 vCPUs (Intel Xeon).", "r²SCAN+rVV10 potentials and edges of a bulk crystal in our DFT code, 2 runs (2 to 3 atoms): 4 s each on 16 vCPUs (AMD EPYC).", "HSE06 band edges of a bulk crystal in our DFT code, 2 runs (2 to 3 atoms): 5 to 6 s each on 16 vCPUs (AMD EPYC).", "r²SCAN+rVV10 relaxation of a slab in our DFT code, 3 runs (42 to 108 atoms): 36 to 172 s each on 16 vCPUs (AMD EPYC, Intel Xeon).", "r²SCAN+rVV10 single point of a slab in our DFT code, 3 runs (42 to 108 atoms): 23 to 145 s each on 16 vCPUs (AMD EPYC, Intel Xeon).", "HSE06 band edges of Rb₂S, at listed points and over the zone, in our DFT code (3 atoms): 8 s on 16 vCPUs (Intel Xeon).", "HSE06 band edges of PbSe, at listed points and over the zone, in our DFT code (2 atoms): 9 s on 16 vCPUs (Intel Xeon).", "HSE06 band edges of PbSe over the zone, without and with spin–orbit coupling, each started from r²SCAN, in our DFT code (2 atoms): 41 s on 16 vCPUs (Intel Xeon)."]}